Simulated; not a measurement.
{"formula": "Sc4In3Si", "space_group": "Pmm2", "property": "Bader charges", "method": {"name": "r²SCAN, with Bader's analysis of the density", "program": "our DFT code", "known_error": "In our tests on over 100 crystals, our DFT code's and VASP's mean charges of an element differed by 0.01 e in the median, and by about 0.3 e at most, in perchlorates, where our DFT code's match a calculation with all the electrons."}, "notes": ["Sites are numbered by element in the order of the structure's list, and are given only where an element's atoms differ by 0.05 e or more.", "A Bader charge is not an oxidation state: in a salt it's usually smaller, and in an alloy it also counts how the atoms share the space.", "Our own script averages the atoms' charges, and gives any maximum of the density on a bond between two like atoms of a non-metal or metalloid to those atoms.", "Electrons between the atoms, as in an electride, count as an atom's unless the density has a maximum there."], "structure": {"cell": {"a": 4.033, "b": 4.241, "c": 10.619}, "sites": [["Sc", "1a", 0, 0, 0], ["Sc", "1b", 0, 0.5, 0.4968], ["Sc", "1c", 0.5, 0, 0.2562], ["Sc", "1d", 0.5, 0.5, 0.7825], ["In", "1a", 0, 0, 0.7257], ["In", "1b", 0, 0.5, 0.2159], ["In", "1c", 0.5, 0, 0.5381], ["Si", "1d", 0.5, 0.5, 0.0458]], "relaxed_in": "r²SCAN", "starting_structure": "a guess, made by putting other elements into a known structure and scaling its cell"}, "values": {"mean_charges_e": {"Sc": 1.47, "In": -1.39, "Si": -1.71}, "charges_of_unlike_sites_e": {"In1": -1.49, "In2": -1.26, "In3": -1.42}, "mean_basin_volumes_Å3": {"Sc": 13.3, "In": 32.6, "Si": 30.4}}, "ground_state": {"method": "r²SCAN", "program": "our DFT code", "energy_above_hull_meV_per_atom": 138, "magnetic_order": "none"}, "run_times": {"this_property": ["Our DFT code, r²SCAN single point with Bader charges (8 atoms, 486 k-points): 47 s on 4 vCPUs (AMD EPYC)."]}}